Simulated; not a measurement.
{"series": "Local modes of B_Mg–N_O in rock-salt MgO, by charge", "what_changes": "the charge", "about": "These values are gathered from the members' own records, and the series may have further members that aren't given here. A pair of members is compared in the methods that have both. The methods disagree on it if two put it in opposite orders, each by more than any stated margin, and it's otherwise too close to tell if one is within that margin. Signs are counted likewise. A percentage is null where the mean size is within the margin. Agreement between methods doesn't show that they're right.", "quantities": [{"quantity": "the harmonic wavenumber of the highest local vibrational mode of the defect's light atoms and their neighbours, in cm⁻¹", "methods_and_checks": ["Plane-wave PAW DFT in VASP, by finite displacements, in cells of 64 to 224 sites. Each method relaxes the defect itself, on one fixed lattice. A mode counts as local only outside the host's phonon bands, so a defect with none may still vibrate faster than one whose mode lies in a gap between them. Another method's value is for the mode that is highest in r²SCAN, though it may not be that method's own highest. It's r²SCAN's value times their ratio, which may be from a smaller cell or fewer k-points. A small v is a vacancy. For modes of heavier atoms, r²SCAN passed a check against 45 measured lines in semiconductors, with none in an oxide. It found no mode for one. Its harmonic values of the rest were 2.0% off on average and 9% at worst, and its changes between defects in one host were 8% off, with the right sign in 269 of the 270 that were over 3%. HSE06 was about 2% off, and PBEsol and RPBE 3 to 4% too low."], "members": [{"member": "-2", "note": "In r²SCAN it lies 104% above the host's phonon bands. The light atom with the largest share is N (52%), which is nearest to B at 1.33 Å and Mg at 2.06 Å.", "r²SCAN": 1430.0, "HSE06": 1455.0, "PBEsol": 1349.0, "RPBE": 1340.0}, {"member": "0", "note": "In r²SCAN it lies 74% above the host's phonon bands. The light atom with the largest share is B (63%), which is nearest to N at 1.41 Å and O at 1.47 Å.", "r²SCAN": 1224.0, "HSE06": 1241.0, "PBEsol": 1212.0, "RPBE": 1211.0}], "agreement": {"margin": 10.0, "all methods": {"on_each_member's_sign": {"agree": 2, "disagree": 0}, "on_each_pair's_order": {"agree": 1, "disagree": 0}}, "HSE06 against r²SCAN": {"on_each_member's_sign": {"agree": 2, "disagree": 0}, "on_each_pair's_order": {"agree": 1, "disagree": 0}, "mean_difference": 21.0, "mean_absolute_difference_as_percent_of_the_mean_size": 1.6, "mean_absolute_difference_in_changes_between_members_as_percent_of_their_mean_size": 3.9}, "PBEsol against r²SCAN": {"on_each_member's_sign": {"agree": 2, "disagree": 0}, "on_each_pair's_order": {"agree": 1, "disagree": 0}, "mean_difference": -46.5, "mean_absolute_difference_as_percent_of_the_mean_size": 3.5, "mean_absolute_difference_in_changes_between_members_as_percent_of_their_mean_size": 33.5}, "RPBE against r²SCAN": {"on_each_member's_sign": {"agree": 2, "disagree": 0}, "on_each_pair's_order": {"agree": 1, "disagree": 0}, "mean_difference": -51.5, "mean_absolute_difference_as_percent_of_the_mean_size": 3.9, "mean_absolute_difference_in_changes_between_members_as_percent_of_their_mean_size": 37.4}}}]}